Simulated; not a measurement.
{"formula": "Mn3NiAl4", "space_group": "P4/mmm", "property": "orbital make-up of the electronic states", "method": {"name": "r²SCAN, with Löwdin's projections of the states", "program": "our DFT code", "known_error": "In our tests on 61 crystals, our DFT code and VASP agreed within 0.05 eV on a centre and 1 point on a share nine times in ten, but another choice of orbitals often changes a share by 10 to 60% of itself, and typically moves a centre by 0.1 eV, or by 0.3 for an early metal's d and 0.7 for a metal's p."}, "notes": ["Our DFT code projects the states on free atoms' orbitals, made orthogonal by Löwdin's method, and our own script averages over energy, so counts and shares are approximate.", "A shell's centre is the mean energy of the middle 80% of its filled states, over all its element's atoms, and its marks are the means around their 10% and 90% points. Its count includes its share of the bonds, so a formally empty shell has one too.", "Energies are from the Fermi level, and states are counted down to −12 eV, or −17 for Al 3p. A shell may have gaps between its marks, so its centre is a mean and needn't be a level. Weight in a distant band can pull a mark far out, and the centre too.", "Densities of states are of both spins, and are converged to about 5%, except beside narrow peaks and in dips. Those at the Fermi level are averaged over about 0.1 eV, so beside a steep edge they take in its tail.", "The rest of the states lies in shells that aren't named, such as most elements' outer s, or in no orbital, as between the atoms. Most metals' empty p shells aren't projected on, so their neighbours' counts and shares take in part of that weight.", "The remaining notes are on the crystal's structure and ground state.", "r²SCAN can give a metal moments that are too large, or that the real one lacks, and can choose the wrong order.", "r²SCAN's large moments on Mn made several metals' volumes over 5% too large in our tests."], "caution": "The crystal's structure or ground state is in some doubt; see the notes after the results.", "structure": {"cell": {"a": 2.793, "c": 13.626}, "sites": [["Mn", "1a", 0, 0, 0], ["Mn", "2g", 0, 0, 0.2607], ["Ni", "1b", 0, 0, 0.5], ["Al", "2h", 0.5, 0.5, 0.13], ["Al", "2h", 0.5, 0.5, 0.3905]], "relaxed_in": "r²SCAN", "starting_structure": "a guess, made by putting other elements into another crystal's structure, and relaxing or resizing it with learned potentials"}, "values": {"filled_shells": {"Mn 3d": {"electrons_per_atom": 5.8, "centre_eV": -2.38, "lower_mark_eV": -4.2, "upper_mark_eV": -0.7}, "Ni 3d": {"electrons_per_atom": 9.0, "centre_eV": -2.48, "lower_mark_eV": -4.1, "upper_mark_eV": -1.2}, "Al 3p": {"electrons_per_atom": 2.5, "centre_eV": -3.94, "lower_mark_eV": -7.8, "upper_mark_eV": -0.9}}, "states_at_the_fermi_level_per_eV_per_atom": 0.4, "mean_states_per_eV_per_atom_in_ranges_from_the_fermi_level": {"−1.5 to 0 eV": 0.61, "−0.3 to 0 eV": 0.41, "0 to 0.3 eV": 0.42, "0 to 1.5 eV": 0.42}, "shares_at_the_fermi_level_percent": {"Mn 3d": 50, "Al 3p": 27, "Ni 3d": 13, "the rest": 10}, "states_at_the_fermi_level_per_eV_per_atom_of_its_element": {"Mn 3d": 0.54, "Ni 3d": 0.43, "Al 3p": 0.21}}, "ground_state": {"method": "r²SCAN", "program": "our DFT code", "energy_above_hull_meV_per_atom": 5, "magnetic_order": "ferrimagnetic"}, "notes_on_the_results": {"notes": ["Within 1.5 eV of the Fermi level the density of states, per eV and atom and averaged over about 0.1 eV, is highest (0.98) at −0.75 eV. Within 1.5 eV of the Fermi level it is lowest (0.28) at +0.95 eV.", "The remaining notes are on the crystal's structure and ground state.", "Learned potentials relaxed some other structures of this formula and put them higher, and DFT didn't calculate them, so one may still be lower."]}, "run_times": {"this_property": ["Our DFT code, r²SCAN single point with density of states (8 atoms, 507 k-points, 2,645-point k-mesh for the density of states, spin-polarised): 11 s on 16 vCPUs (AMD EPYC)."]}}